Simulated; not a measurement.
{"series": "Core-level shifts of Si in cubic BN", "what_changes": "its site, its partner and the charge", "about": "These values are gathered from the members' own records, and the series may have further members that aren't given here. A pair of members is compared in the methods that have both. The methods disagree on it if two put it in opposite orders, each by more than any stated margin, and it's otherwise too close to tell if one is within that margin. Signs are counted likewise. A percentage is null where the mean size is within the margin. Agreement between methods doesn't show that they're right.", "quantities": [{"quantity": "its Si 2p shift, against the line of Si_B(+1) in the same crystal, in eV", "methods_and_checks": ["Each is a ΔSCF shift in VASP, with a whole core hole, on r²SCAN's structure in a cell of 216 sites, and is positive for a higher binding energy. A small v is a vacancy. This method missed its lab check: r²SCAN's shifts of hosts' atoms were a mean 56% off those measured for the same bonds at surfaces, at interfaces and in films, mostly too large at charged defects and too small at neutral ones, and its shifts of guests were 89% off. That of Si–H in silicon had the wrong sign, and no metal's line was checked. In our tests on a few gas molecules, the frozen core of this PAW file for Si made Si 2p shifts about 10% larger than all-electron ΔSCF's in PySCF with bonds to F or Cl, and about 20% with bonds to O."], "members": [{"member": "Be_B–Si_B(0)", "note": "The Si has 4 N at 1.65 to 1.69 Å.", "r²SCAN": -0.81, "HSE06": -0.81, "PBEsol": -0.81}, {"member": "C_B–Si_B(0)", "note": "The Si has 4 N at 1.69 to 1.77 Å and 1 C at 1.87 Å.", "r²SCAN": -1.44, "HSE06": -1.45, "PBEsol": -1.43}, {"member": "C_N–Si_B(0)", "note": "The Si has 1 C at 1.69 Å and 3 N at 1.70 Å.", "r²SCAN": -1.84, "HSE06": -1.85, "PBEsol": -1.79}, {"member": "Mg_B–Si_B(0)", "note": "The Si has 4 N at 1.64 to 1.69 Å.", "r²SCAN": -0.82, "HSE06": -0.82, "PBEsol": -0.82}, {"member": "O_N–Si_B(0)", "note": "The Si has 1 O at 1.68 Å, 3 N at 1.73 to 1.91 Å and 1 B at 2.05 Å.", "r²SCAN": -1.74, "HSE06": -1.74, "PBEsol": -1.7}, {"member": "S_N–Si_B(0)", "note": "The Si has 3 N at 1.64 to 1.74 Å, 1 B at 1.92 Å and 1 S at 2.12 Å.", "r²SCAN": -2.86, "HSE06": -2.89, "PBEsol": -2.73}, {"member": "Si_B(-1)", "note": "The Si has 4 N at 1.69 to 1.77 Å and 2 B at 2.07 Å.", "r²SCAN": -2.15, "HSE06": -2.16, "PBEsol": -2.11}, {"member": "Si_B–H_i(0)", "note": "The Si has 1 H at 1.41 Å and 4 N at 1.71 to 1.76 Å.", "r²SCAN": -1.8, "HSE06": -1.84, "PBEsol": -1.78}, {"member": "Si_B–Si_B(0)", "note": "The Si has 4 N at 1.71 to 1.81 Å and 1 Si at 2.18 Å.", "r²SCAN": -2.36, "HSE06": -2.41, "PBEsol": -2.23}, {"member": "Si_B–v_B(-2)", "note": "The Si has 4 N at 1.61 to 1.74 Å.", "r²SCAN": -2.41, "HSE06": -2.42, "PBEsol": -2.4}, {"member": "Si_B–v_N(+2)", "note": "The Si has 3 N at 1.74 Å.", "r²SCAN": 0.04, "HSE06": 0.12, "PBEsol": 0.16}, {"member": "Si_B–v_N(-2)", "note": "The Si has 3 B at 1.94 Å and 3 N at 2.04 Å.", "r²SCAN": -6.08, "HSE06": -6.03, "PBEsol": -5.85}], "agreement": {"margin": 0.1, "all methods": {"on_each_member's_sign": {"agree": 11, "disagree": 0, "too_close_to_tell": 1}, "on_each_pair's_order": {"agree": 61, "disagree": 0, "too_close_to_tell": 5}}, "HSE06 against r²SCAN": {"on_each_member's_sign": {"agree": 11, "disagree": 0, "too_close_to_tell": 1}, "on_each_pair's_order": {"agree": 61, "disagree": 0, "too_close_to_tell": 5}, "mean_difference": -0.0025, "mean_absolute_difference_as_percent_of_the_mean_size": 1.2, "mean_absolute_difference_in_changes_between_members_as_percent_of_their_mean_size": 2.5}, "PBEsol against r²SCAN": {"on_each_member's_sign": {"agree": 11, "disagree": 0, "too_close_to_tell": 1}, "on_each_pair's_order": {"agree": 61, "disagree": 0, "too_close_to_tell": 5}, "mean_difference": 0.065, "mean_absolute_difference_as_percent_of_the_mean_size": 3.2, "mean_absolute_difference_in_changes_between_members_as_percent_of_their_mean_size": 5.0}}}]}